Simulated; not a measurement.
{"film": "amorphous In–Zn oxide (In:Zn = 1:1)", "defect": "an oxygen vacancy", "series": "Oxygen vacancies in amorphous In–Zn oxide (In:Zn = 1:1), from site to site", "method": "Plane-wave PAW DFT in our DFT code, at the one k-point (¼, ¼, ¼) and at the film's own fixed lattice. r²SCAN found the structures, with the middle of a smooth cutoff at 330 eV in the searches and then at 540 eV. HSE06, DD-PBE0 and HISS are single points at those structures, at 510 eV. DD-PBE0 has 1/ε∞ = 0.248 of exact exchange, by the film's calculated ε∞, and HISS is a double range-separated hybrid. An even number of electrons was relaxed without spin, and then tested for a lower magnetic state in r²SCAN, but in the hybrids only at saddles with a narrow gap. \"HSE06, relaxed\" is no single point, but has each structure converged again in HSE06. At each charge DFT relaxed starting structures about the site, and for a full shell that stayed there a learned potential proposed more. The lowest form at the site was taken, which needn't be the lowest in the cell. Where hops were searched, it then settled, step by step, into any lower minimum that it reaches with its electrons kept, either over less than 0.2 eV or, if that minimum is no hop away, by a way no higher than its lowest hop. Values are for the settled form unless they say otherwise. A vacancy lies at that O site of the perfect film which is left over when all O are matched to those by the least movement, so it can move while trapped electrons stay on some of the same metals. An ionised one often settles at another site, and its main level then includes that move. Annealing, which wasn't done, would let an ionised one find lower sites and the glass close up further about it, and so raise its levels. A hop moves an O or H by over 1.5 Å to another site, or changes what an H is bonded to. It keeps any trapped electrons at every minimum and saddle on its way, and in r²SCAN has a barrier back of at least 0.15 eV. Its barrier is r²SCAN's highest saddle over the start, with no zero-point energy or correction for images. Where it has several, those within 0.1 eV of that one were tested too, and some lower ones, as where its prefactor is large. Its rate adds the waiting time over any of them that lengthens the wait by a quarter or more in some method. An untested one may still be the slowest. A rate is along that one way, and counts no time in any minimum but the start. A hop's end may fall further. A single hop may be undone, so these aren't the activation energies of diffusion. Climbing-image nudged elastic bands (NEBs) ran towards the likeliest neighbouring minima. A saddle was sought at each hump, and any that converged was relaxed down both sides, until saddles, or NEBs with no hump, joined the two ends, or a few rounds had run. The lowest hops found are given, with each sort of end in turn. Rates are from harmonic transition-state theory with quantum modes and no thermal expansion, times Skodje and Truhlar's tunnelling factor for a parabolic barrier. A prefactor is one saddle's rate divided by exp(−barrier/kT), so it includes the zero-point energy, which the barrier leaves out. Every method's rate has r²SCAN's prefactor, in which any other mode within 15 cm⁻¹ of zero counts as 15. The modes are the whole cell's, at the lower cutoff. Structures and charges are r²SCAN's. In, Ga and Zn count as bonded to O within 2.65, 2.35 and 2.5 Å, and to H within 2.45, 2.2 and 2.25. A bond to O is broken or made if it passes that by 0.15 Å on both sides. Coordinates are in Å from the O, the vacant site, the H or the middle of two H.", "film's_making": "The film is modelled by 7 cubic, periodic and stoichiometric cells of 162 atoms, with no surface and no hydrogen of their own. A learned potential cooled each from a melt, at 10 K/ps from 1,900 to 700 K, at no pressure. 5 more of this film's cells were dropped for beginning to crystallise. r²SCAN relaxed the cells to zero pressure, though a cube keeps a shear stress of about 1 GPa, and aged them: it put a vacancy (neutral, and +2) or a proton at each O, or a hydride beside each metal atom, relaxed, undid that and relaxed again, and kept any form that was over 0.04 eV lower with no O–O or metal–metal bond. A wider search can still find lower ones. A sputtered or ALD film isn't made so, and its structure may differ.", "known_errors": "At 34 sites r²SCAN's search was repeated with twice the effort and another seed. Of their 50 lowest barriers, 37 stayed within 0.05 eV. The rest moved by a median of 24%, and three several-fold, mostly as the defect began in another form. At the full cutoff and with opposite finite differences, 12 hops' r²SCAN prefactors moved by 0.08 of a decade (root mean square; 20%), but the harmonic approximation itself wasn't tested. Converged again in cells eight times as large, in r²SCAN at the lower cutoff, 61 barriers moved by 0.10 eV (root mean square; 12% of their mean), and most where the defect rearranges the film widely. Nine more had saddles whose filled level lay over r²SCAN's conduction edge or within 0.3 eV of it, and at least four of those ionised. Even with their electrons kept at the defect, the nine fell by 25% on average (17% in HSE06 at those structures), and two by over 75%. At the same structures, 31 r²SCAN barriers differed in VASP by 0.05 eV (root mean square; 6%). Against the RPA at the same structures, 36 barriers of defects with H were on average 12% lower in r²SCAN, and 7 to 8% in HSE06 and DD-PBE0, while HISS's scattered by 12%. For 24 of bare vacancies, the root mean square difference was 5% in HSE06 and DD-PBE0, 10% in r²SCAN and 14% in HISS. ", "lab_check": "We found no measured barrier or rate that is known to be this defect's, so these values are unchecked. Models of films' anneals and transistors' drift that were built on like calculations have missed their tests against measurements.", "cell": {"atoms": "In36 Zn36 O90", "side_Å": 12.68, "film's_density_g/cm³": 6.32}, "site": "cell 3, site 153 (In3Zn), an O that was chosen at random, apart from its cell's others", "charges": [{"charge": "+2", "start": {"vacant_O_site_in_the_perfect_film,_which_isn't_the_chosen_one": {"its_metals_(and_how_many_O_each_has)": "In at 2.04 Å (5 O), Zn at 2.10 Å (5 O), In at 2.12 Å (6 O), In at 2.23 Å (6 O)", "Bader_charge_e": -1.27, "electron's_potential_energy_over_the_mean_at_O_eV": -0.21}}, "search": "27 relaxations at neighbouring places, 78 NEBs and 75 saddles", "hops": [{"hop": "the vacancy moves", "saddles_on_the_way": 5, "film's_change": {"furthest_move": "O by 2.02 Å", "move_over_0.5_Å": "9 O, 3 In and 3 Zn", "bonds_broken": "12 In–O and 4 Zn–O", "bonds_made": "8 In–O and 2 Zn–O"}, "saddle": {"its_unstable_mode_moves_most": "O", "moving_O's_metals": "In at 2.08 Å (5 O), In at 2.21 Å (6 O), In at 2.28 Å (6 O)", "atoms_within_3.5_Å_of_the_moving_O_xyz": "O 0.00 0.00 0.00; In -0.04 0.38 -2.05; In -0.97 -1.98 -0.04; In 0.14 -0.24 2.26; Zn 2.39 -0.84 -0.05; O -1.87 0.25 1.95; O 1.27 -2.41 -0.45; In 0.79 2.62 0.47; O 1.08 2.20 -1.56; O 2.25 -0.43 1.84; O -1.44 -1.39 -2.19; In -2.53 1.64 0.63; O 0.65 1.92 2.47; O -0.58 -2.40 2.07; O -1.26 3.15 -0.17"}, "end": {"metals_about_the_emptied_site": "In4"}, "end_over_the_start_eV": {"r²SCAN": -0.03, "HSE06": -0.2, "DD-PBE0": -0.2, "HISS": -0.5, "HSE06, relaxed": -0.22}, "barrier_eV": {"r²SCAN": 0.72, "HSE06": 0.66, "DD-PBE0": 0.67, "HISS": 0.56, "HSE06, relaxed": 0.65}, "barrier's_range_across_methods": {"eV": 0.16, "percent_of_their_mean": 25}, "notes": ["It has no rates, as the start or the saddle has another imaginary mode, or the saddle none."]}, {"hop": "the vacancy moves", "saddles_on_the_way": 3, "film's_change": {"furthest_move": "O by 2.12 Å", "move_over_0.5_Å": "9 O, 3 Zn and 2 In", "bonds_broken": "6 In–O and 4 Zn–O", "bonds_made": "6 In–O and 2 Zn–O"}, "saddle": {"its_unstable_mode_moves_most": "O", "moving_O's_metals": "Zn at 1.92 Å (4 O), In at 2.08 Å (5 O)", "atoms_within_3.5_Å_of_the_moving_O_xyz": "O 0.00 0.00 0.00; Zn 1.36 -0.74 -1.14; In -0.25 2.05 -0.24; O 0.35 -2.40 -1.44; In -1.61 -1.58 -1.76; In 0.14 -2.86 0.65; O -1.89 -2.30 0.25; In 0.87 1.13 2.67; O -1.95 2.03 -1.41; O -0.32 2.61 1.77; O 1.75 2.53 -0.88; Zn -2.77 -0.99 1.39; O 3.25 -0.51 -0.72; O 1.63 0.13 -3.03", "imaginary_wavenumber_cm⁻¹": 118}, "end": {"metals_about_the_emptied_site": "In3Zn"}, "end_over_the_start_eV": {"r²SCAN": 0.22, "HSE06": 0.19, "DD-PBE0": 0.19, "HISS": 0.08, "HSE06, relaxed": 0.18}, "barrier_eV": {"r²SCAN": 0.73, "HSE06": 0.71, "DD-PBE0": 0.71, "HISS": 0.67, "HSE06, relaxed": 0.71}, "barrier's_range_across_methods": {"eV": 0.06, "percent_of_their_mean": 9}, "zero-point_change_eV": 0.01, "other_saddles_that_slow_it": [{"over_r²SCAN's_highest_eV": {"r²SCAN": -0.12, "HSE06": -0.03, "DD-PBE0": -0.03, "HISS": 0.08}, "imaginary_wavenumber_cm⁻¹": 52, "zero-point_change_eV": -0.02, "prefactor_THz": {"100 °C": 17.0, "250 °C": 16.0, "400 °C": 16.0}}], "rates": {"100 °C": {"prefactor_THz": 3.0, "log10_of_the_rate_per_second": {"r²SCAN": 2.6, "HSE06": 2.8, "DD-PBE0": 2.8, "HISS": 3.0, "HSE06, relaxed": 2.8}, "range_in_decades": 0.4}, "250 °C": {"prefactor_THz": 3.3, "log10_of_the_rate_per_second": {"r²SCAN": 5.5, "HSE06": 5.6, "DD-PBE0": 5.6, "HISS": 5.8, "HSE06, relaxed": 5.6}, "range_in_decades": 0.3}, "400 °C": {"prefactor_THz": 3.4, "log10_of_the_rate_per_second": {"r²SCAN": 7.1, "HSE06": 7.1, "DD-PBE0": 7.1, "HISS": 7.3, "HSE06, relaxed": 7.1}, "range_in_decades": 0.2}}, "notes": ["Its rates count the other saddle given too, while the barrier and the prefactor beside them are those of r²SCAN's highest alone. A height over it is from single points at both saddles, as the search left them, with spin tested only at a narrow gap. Relaxed HSE06 takes HSE06's."]}, {"hop": "the vacancy moves", "saddles_on_the_way": 5, "at_the_highest": "a rearrangement on the way", "film's_change": {"furthest_move": "O by 1.65 Å", "move_over_0.5_Å": "6 O, 4 In and 2 Zn", "bonds_broken": "5 In–O and 4 Zn–O", "bonds_made": "6 In–O and 2 Zn–O"}, "saddle": {"its_unstable_mode_moves_most": "O", "moving_O's_metals": "Zn at 1.93 Å (4 O), In at 2.16 Å (5 O), In at 2.17 Å (6 O)", "atoms_within_3.5_Å_of_the_moving_O_xyz": "O 0.00 0.00 0.00; Zn 1.79 0.02 0.73; In -0.75 1.72 -1.08; In -1.81 -1.18 -0.16; Zn 0.94 -1.48 -1.83; O -2.19 0.25 -1.75; In -1.17 1.23 2.30; O -0.52 -2.59 -1.27; O -0.94 2.72 0.82; O -2.77 0.29 1.18; O 1.50 -0.26 2.68; O 1.17 2.29 -1.73; O -1.23 -2.45 1.50; O 2.26 1.96 0.99; Zn 0.12 -1.67 2.72; Zn 0.41 -3.26 0.39; O 0.52 -0.24 -3.29; O 3.35 -0.86 -0.02", "imaginary_wavenumber_cm⁻¹": 128}, "end": {"metals_about_the_emptied_site": "In3Zn"}, "end_over_the_start_eV": {"r²SCAN": 0.55, "HSE06": 0.56, "DD-PBE0": 0.56, "HISS": 0.49}, "barrier_eV": {"r²SCAN": 0.75, "HSE06": 0.76, "DD-PBE0": 0.76, "HISS": 0.7, "HSE06, relaxed": 0.75}, "barrier's_range_across_methods": {"eV": 0.06, "percent_of_their_mean": 8}, "zero-point_change_eV": 0.01, "other_saddles_that_slow_it": [{"over_r²SCAN's_highest_eV": {"r²SCAN": -0.05, "HSE06": -0.04, "DD-PBE0": -0.04, "HISS": -0.04}, "imaginary_wavenumber_cm⁻¹": 92, "zero-point_change_eV": 0.01, "prefactor_THz": {"100 °C": 0.93, "250 °C": 1.0, "400 °C": 1.0}}], "rates": {"100 °C": {"prefactor_THz": 1.1, "log10_of_the_rate_per_second": {"r²SCAN": 1.8, "HSE06": 1.6, "DD-PBE0": 1.6, "HISS": 2.4, "HSE06, relaxed": 1.8}, "range_in_decades": 0.8}, "250 °C": {"prefactor_THz": 1.2, "log10_of_the_rate_per_second": {"r²SCAN": 4.7, "HSE06": 4.6, "DD-PBE0": 4.6, "HISS": 5.1, "HSE06, relaxed": 4.7}, "range_in_decades": 0.6}, "400 °C": {"prefactor_THz": 1.2, "log10_of_the_rate_per_second": {"r²SCAN": 6.3, "HSE06": 6.2, "DD-PBE0": 6.2, "HISS": 6.6, "HSE06, relaxed": 6.3}, "range_in_decades": 0.4}}, "notes": ["At the end, relaxing in HSE06 led to another structure, with a move of 0.8 Å, so that has no value.", "Its rates count the other saddle given too, while the barrier and the prefactor beside them are those of r²SCAN's highest alone. A height over it is from single points at both saddles, as the search left them, with spin tested only at a narrow gap. Relaxed HSE06 takes HSE06's."]}]}, {"charge": "0", "start": {"vacant_O_site_in_the_perfect_film": {"its_metals_(and_how_many_O_each_has)": "Zn at 2.05 Å (4 O), In at 2.12 Å (5 O), In at 2.17 Å (5 O), In at 2.42 Å (5 O)", "Bader_charge_e": -1.28, "electron's_potential_energy_over_the_mean_at_O_eV": -0.38}, "trapped_electrons": {"of_the_highest_filled_level": "In with 3 O has 27% (and gains 0.80 e), In with 4 O has 9% (and gains 0.21 e)", "closest_of_those_metals": "In–In at 2.97 Å, against 3.19 in the perfect film"}}, "search": "13 relaxations at neighbouring places, 18 NEBs and 14 saddles", "ionising": "It can give electrons to the conduction band. In r²SCAN the lowest such way found has its top 0.45 eV over the start. That is only an upper bound, and has no rate, since the band lies well over its true edge at this k-point. That way is lower than any hop that was found at this charge, so in r²SCAN it would probably ionise first.", "hops": [{"hop": "the vacancy moves", "saddles_on_the_way": 3, "film's_change": {"furthest_move": "O by 3.11 Å", "move_over_0.5_Å": "3 O, 2 Zn and 1 In", "bonds_broken": "3 In–O and 2 Zn–O", "bonds_made": "4 In–O and 2 Zn–O"}, "saddle": {"its_unstable_mode_moves_most": "O", "moving_O's_metals": "In at 2.13 Å (5 O), In at 2.18 Å (5 O)", "atoms_within_3.5_Å_of_the_moving_O_xyz": "O 0.00 0.00 0.00; In 1.33 0.32 -1.63; In -1.18 -1.69 0.69; In -2.06 1.53 0.70; Zn 0.18 0.70 2.75; O -0.32 -0.34 -2.81; O 1.51 1.95 1.61; O -2.92 -0.72 -0.22; O -1.12 -0.90 2.65; In -2.22 0.04 -2.05; In 2.94 0.33 1.19; O -1.11 -2.99 -0.92; O 1.97 -0.58 2.79", "imaginary_wavenumber_cm⁻¹": 146}, "end": {"trapped_electrons": {"of_the_highest_filled_level": "In with 4 O has 27% (and gains 0.80 e), In with 5 O has 6% (and gains 0.16 e)", "closest_of_those_metals": "In–In at 2.96 Å, against 3.17 in the perfect film"}, "metals_about_the_emptied_site": "In4"}, "end_over_the_start_eV": {"r²SCAN": 0.08, "HSE06": 0.19, "DD-PBE0": 0.19, "HISS": 0.36}, "barrier_eV": {"r²SCAN": 0.98, "HSE06": 1.2, "DD-PBE0": 1.25, "HISS": 1.69}, "barrier's_range_across_methods": {"eV": 0.71, "percent_of_their_mean": 55}, "zero-point_change_eV": -0.09, "rates": {"100 °C": {"prefactor_THz": 4100.0, "log10_of_the_rate_per_second": {"DD-PBE0": -1.2}}, "250 °C": {"prefactor_THz": 3100.0, "log10_of_the_rate_per_second": {"DD-PBE0": 3.5}}, "400 °C": {"prefactor_THz": 2800.0, "log10_of_the_rate_per_second": {"DD-PBE0": 6.1}}}, "notes": ["At the saddle, in r²SCAN, HSE06, HISS and relaxed HSE06, the highest filled level lies over the conduction edge or within 0.3 eV of it, so in a larger cell the band may take its electrons.", "At the saddle, relaxing in HSE06 led to another structure, with a move of 0.7 Å, so that has no value.", "At the end, in r²SCAN, the highest filled level lies over the conduction edge or within 0.3 eV of it, so in a larger cell the band may take its electrons.", "At the end, relaxing in HSE06 led to another structure, with a move of 1.1 Å, so that has no value.", "Its prefactor is unusually large, as the modes are much softer at the saddle. The harmonic rate may be too high, or another of its saddles may limit it."]}, {"hop": "the vacancy moves", "saddles_on_the_way": 3, "at_the_highest": "a rearrangement on the way", "film's_change": {"furthest_move": "O by 3.59 Å", "move_over_0.5_Å": "2 O, 3 In and 1 Zn", "bonds_broken": "3 In–O and 2 Zn–O", "bonds_made": "4 In–O and 2 Zn–O"}, "saddle": {"its_unstable_mode_moves_most": "O", "moving_O's_metals": "In at 2.01 Å (4 O), Zn at 2.06 Å (5 O), In at 2.20 Å (4 O)", "atoms_within_3.5_Å_of_the_moving_O_xyz": "O 0.00 0.00 0.00; In -0.87 -1.77 -0.39; Zn 0.86 1.10 -1.51; In 1.91 -0.90 0.62; O 0.83 2.51 -0.09; O 1.15 -2.28 -0.86; Zn -1.13 2.49 -0.22; In -0.79 -0.11 2.69; O -1.82 1.51 1.55; O -1.13 1.71 -2.08; Zn 1.25 1.95 1.89; O 2.97 0.39 -0.57; O -1.36 -2.29 1.61; Zn 1.15 -1.59 -2.80; O -0.72 -0.96 -3.28", "imaginary_wavenumber_cm⁻¹": 77}, "end": {"trapped_electrons": {"of_the_highest_filled_level": "In with 3 O has 24% (and gains 0.85 e), Zn with 4 O has 9% (and gains 0.19 e)", "closest_of_those_metals": "In–Zn at 2.78 Å, against 3.20 in the perfect film"}, "metals_about_the_emptied_site": "In2Zn"}, "end_over_the_start_eV": {"r²SCAN": -0.2, "HSE06": -0.17, "DD-PBE0": -0.18, "HISS": -0.09}, "barrier_eV": {"r²SCAN": 2.23, "HSE06": 2.35, "DD-PBE0": 2.37, "HISS": 2.79, "HSE06, relaxed": 2.33}, "barrier's_range_across_methods": {"eV": 0.55, "percent_of_their_mean": 23}, "zero-point_change_eV": -0.08, "rates": {"100 °C": {"prefactor_THz": 1200.0, "log10_of_the_rate_per_second": {"HSE06": -16.7, "DD-PBE0": -17.0, "HISS": -22.6, "HSE06, relaxed": -16.4}, "range_in_decades": 6.2}, "250 °C": {"prefactor_THz": 990.0, "log10_of_the_rate_per_second": {"HSE06": -7.6, "DD-PBE0": -7.9, "HISS": -11.8, "HSE06, relaxed": -7.4}, "range_in_decades": 4.4}, "400 °C": {"prefactor_THz": 910.0, "log10_of_the_rate_per_second": {"HSE06": -2.6, "DD-PBE0": -2.8, "HISS": -5.9, "HSE06, relaxed": -2.5}, "range_in_decades": 3.4}}, "notes": ["At the saddle, in r²SCAN, the highest filled level lies over the conduction edge or within 0.3 eV of it, so in a larger cell the band may take its electrons.", "At the end, relaxing in HSE06 led to another structure, with a move of 1.2 Å, so that has no value."]}]}], "note_on_the_runs": "A run of rough relaxations has up to four, with the time of all and the steps of the longest.", "run_times": ["rough r²SCAN relaxations of a search, in our DFT code, 11 runs (161 atoms): 64 to 491 s each on 8 vCPUs (AMD EPYC, Intel Xeon).", "rough r²SCAN bands, with their saddles and descents, in our DFT code, 96 runs (161 atoms): 85 to 2,067 s each on 8 vCPUs (AMD EPYC, AMD EPYC 9755, Intel Xeon).", "rough r²SCAN bands, with their saddles and descents, in our DFT code, with no result as it stopped with an error: 0 s on 8 vCPUs.", "rough r²SCAN relaxations of a search, in our DFT code, 3 runs (161 atoms): 423 to 660 s each on 4 vCPUs (AMD EPYC, Intel Xeon).", "r²SCAN saddle search and single point, in our DFT code, 6 runs (161 atoms): 195 to 310 s each on 8 vCPUs (AMD EPYC, AMD EPYC 9755).", "single points in HSE06, DD-PBE0, HISS, with the search for lower states, in our DFT code, 7 runs (161 atoms): 37 to 99 s each on one H100.", "HSE06 saddle search and single point, in our DFT code, 4 runs (161 atoms): 26 to 50 s each on one H100.", "r²SCAN relaxation and single point, in our DFT code, 5 runs (161 atoms): 138 to 267 s each on 8 vCPUs (AMD EPYC).", "HSE06 relaxation and single point, in our DFT code, 3 runs (161 atoms): 21 to 27 s each on one H100.", "the whole cell's rough r²SCAN force constants, by finite differences, in our DFT code, 10 runs (161 atoms): 161 to 271 s each on one H100.", "single points in HSE06, DD-PBE0, HISS, with the search for lower states, in our DFT code, 3 runs (161 atoms): 34 to 85 s each on one H200.", "HSE06 relaxation and single point, in our DFT code, 2 runs (161 atoms): 21 to 25 s each on one H200.", "the whole cell's rough r²SCAN force constants, by finite differences, in our DFT code, 2 runs (161 atoms): 149 s each on one H200.", "HSE06 saddle search and single point, in our DFT code (161 atoms): 37 s on one H200.", "single points in r²SCAN, HSE06, DD-PBE0, HISS, with the search for lower states, in our DFT code, 9 runs (161 atoms): 37 to 94 s each on one H100."]}